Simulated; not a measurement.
{"material": "Pm-3m NiAl(110) on Pnma LaCrO₃(100)", "family": "metals on semiconductors and insulators", "design": {"substrate": "LaCrO3", "film": "NiAl", "fit": 1}, "method": "One abrupt interface between two stoichiometric slabs in vacuum, at 0 K, with the film strained to the substrate. Indices are on the axes of each space group's standard setting. Each crystal was relaxed beforehand in r²SCAN+rVV10 in VASP. The learned potential PET-MAD ranked its faces and endings, and with D3 chose the arrangement, and but for magnetic metals and some other magnets set the film's thinning and inner displacements and each slab's far face, which DFT holds as they are. r²SCAN+rVV10 in our DFT code (PAW, 480 eV, dipole correction) relaxed up to 6 Å on each side of the interface, and the same atoms of each slab alone, for up to three pairs of endings. The values are those of the pair with the highest work of separation less the cost of its two cuts, which is the potential's less what the bare slabs gain in DFT. Band edges are those of the unstrained bulk crystals in HSE06, plus any spin–orbit shift from r²SCAN in VASP, lined up by the atoms' potentials in each slab's middle, and followed to the interface along any field there.", "check_against_measurements": {"summary": "The barriers were compared with published measurements on 249 pairs, whatever face was measured and with a pair's two barriers related by its measured gap, and were 0.45 eV off for electrons and 0.53 for holes (root mean square), with the largest misses on wide gaps. Their differences between two substrates under one metal beat predicting none, though for electrons only narrowly without the gaps of over 5 eV, but those between two metals on one substrate didn't: they were 0.44 eV off against 0.38, though 70% of those measured at 0.2 eV or more had the right sign. The works were compared with those of 62 pairs, mostly from liquid drops on ceramics or glass and then raised by 28% (the median by which the solid metals' calculated surface energies exceed their liquids' measured surface tensions), and were 0.76 J/m² too high on average, most of all on nitrides, SiC and diamond, and their differences were worse than predicting none (1.04 against 0.54 J/m²). The dipole is unchecked. Where two metals' barriers were calculated to differ by 0.65 eV or more, the measured difference was typically a third of that, so a ranking of metals is the calculation's, and may not hold in real contacts. The 25 electron barriers that were calculated at 0.6 eV or less, with 1.5 eV or more for holes, were 0.5 eV too low on average. About a fifth of the library was added after this comparison: most of its magnets, ordered alloys and semimetals, every crystal of over 24 atoms, and those with Pr, Nd or a noble gas. Eleven electron barriers with those metals, seven of them Cr's, were then 0.77 eV off, or 0.43 without Cr on BN, which was 2.2 eV too low. Three more were stopped unfinished.", "properties": {"electron barrier": {"bar": "missed, with an error in a change of substrate of 0.63 eV, against a bar of 0.40 and 1.31 for predicting no change", "least_change_taken_as_resolved": "0.65 eV"}, "hole barrier": {"bar": "missed, with an error in a change of substrate of 0.80 eV, against a bar of 0.40 and 1.71 for predicting no change", "least_change_taken_as_resolved": "0.8 eV"}}, "failed": {"a barrier's change between two metals on one substrate": "an error of 0.44 eV, against a bar of 0.40 and 0.38 for predicting no change", "work of separation": "an error in a change of 1.04 J/m², against a bar of 0.45 and 0.54 for predicting no change"}}, "known_limit": "Against measurements of liquid metals on crystals with a gap, this method's works of separation did worse than predicting no change. They are those of ideal, clean faces, and can be many times the measured ones, above all on diamond, SiC and nitrides.", "warnings": ["HSE06 can miss a magnet's gap by over 1 eV. It makes those of iron(III)'s and chromium(III)'s oxides too wide, and those of manganese(II)'s compounds too narrow.", "Nothing tests how far the two crystals would react in time, or whether this interface could be grown. Other faces, endings or oxygen contents can give very different values."], "caution": "Some of these results are doubtful; see the notes after them.", "substrate": {"formula": "LaCrO3", "space_group": "Pnma", "lattice_lengths_A": [5.47, 7.74, 5.513], "face": "(100)", "cells_in_the_ending": 1, "outer_planes_before_relaxing": "O₂, La₂Cr₂O₂ at 1.2 Å, O₄ at 2.6 Å (the cut goes through a plane of O₄, and leaves it partly filled, with O₂)", "on_the_relaxed_bare_face": "each element's outermost atom lies at a depth of 0.0 Å for O, 0.9 Å for La and 1.0 Å for Cr", "space_group_note": "The group is that without the spins. The cell was relaxed in a magnetic order of lower symmetry.", "hse06_gap_eV": 4.41, "r2scan_rvv10_gap_without_spin_orbit_coupling_eV": 2.45, "spin_orbit_coupling_included": false, "bare_ionisation_energy_eV": 6.35, "bare_electron_affinity_eV": 1.94}, "film": {"formula": "NiAl", "space_group": "Pm-3m", "lattice_lengths_A": [2.857, 2.857, 2.857], "face": "(110)", "cells_in_the_ending": 1, "outer_planes_before_relaxing": "NiAl, NiAl at 2.0 Å", "on_the_relaxed_bare_face": "each element's outermost atom lies at a depth of 0.0 Å for Al and 0.3 Å for Ni", "note": "The lattice lengths are the unstrained crystal's, and the bare levels the strained film's.", "bare_work_function_eV": 4.79}, "fit": "4 cells of NiAl(110) on 1 of LaCrO₃(100), with [001] along [001], in 42.7 Å² and 118 atoms; the film is strained by −3.5% and −4.2% in the plane and +2.1% along its normal", "values": {"electron_barrier_eV": 2.12, "hole_barrier_eV": 2.29, "work_of_separation_J_per_m2": 1.66, "shortest_distance_across_A": 1.79, "interface_dipole_eV": 0.73}, "standard_errors": {}, "definitions": {"electron_barrier_eV": "The substrate's conduction edge less the Fermi level.", "hole_barrier_eV": "The Fermi level less the substrate's valence edge.", "work_of_separation_J_per_m2": "The energy to part the interface into two relaxed slabs, with the film still strained.", "shortest_distance_across_A": "The shortest distance between an atom of the substrate and one of the film.", "interface_dipole_eV": "How far joining raises the film's levels against the substrate's, from where a common vacuum level puts them."}, "search": ["the learned potential PET-MAD, with D3's dispersion, relaxed 32 placings of 2 pairs of endings, and has a work of separation of 1.57 J/m² for this one", "LaCrO₃ ends, before relaxing and in one cell of its face, in O₂, La₂Cr₂O₂ at 1.2 Å, O₄ at 2.6 Å (the cut goes through a plane of O₄, and leaves it partly filled, with O₂)", "NiAl ends, before relaxing and in one cell of its face, in NiAl, NiAl at 2.0 Å", "the potential has no spin, and was given Ga in place of Cr"], "other_endings": ["in the same DFT with LaCrO₃ ending in O₂, La₂Cr₂O₂ at 1.5 Å, O₄ at 2.9 Å (the cut goes through a plane of O₄, and leaves it partly filled, with O₂), which ranks 0.05 J/m² behind: electron barrier 1.97 eV, hole barrier 2.44 eV, dipole +0.76 eV and work of separation 1.63 J/m², with a bare ionisation energy of 6.46 eV for LaCrO₃ and Al–O nearest across (its joined cell's furthest atom, of O, moved 0.69 Å)"], "bonding": "shortest distance across 1.79 Å (Al–O, the film's atom first); contacts within 1.17 times their covalent radii and 0.7 Å of both atoms' shortest: Al–O 4.7 per nm² at 1.79 Å, Ni–La 4.7 per nm² at 3.27–3.62 Å", "magnetism": ["bulk LaCrO₃ is antiferromagnetic, with 2.7 µB on Cr, which came lowest from 4 collinear starts in VASP's r²SCAN before it was relaxed, by 28 meV for each magnetic atom; longer and non-collinear orders weren't tried, and the real crystal's may differ", "in our DFT code's spheres, which differ from VASP's, its magnetic atoms nearest the interface have 2.3 to 2.4 µB on Cr, against 2.2 µB on Cr at the bare face; inside the slab they have 2.3 µB on Cr", "LaCrO₃'s cells are counted as magnetic ones, and its slab's moments needn't cancel", "LaCrO₃'s edges leave out spin–orbit coupling", "with spins started as in the bulk, the joined cell has 0.1 µB, and its parts 0.0"], "moments_of_the_structures_atoms_bohr_magnetons": [-0.04, 0.04, -0.0, 0.0, 2.24, -2.24, 0.0, -0.0, -0.01, 0.0, -0.0, -0.0, 0.0, 0.0, -2.3, 2.3, -0.0, 0.0, 0.0, -0.0, -0.01, 0.01, -0.0, -0.0, 2.32, -2.32, 0.0, -0.0, -0.0, 0.0, 0.0, -0.0, -0.0, 0.0, -2.32, 2.32, 0.0, 0.0, 0.0, -0.0, -0.0, 0.0, 0.0, -0.0, 2.31, -2.32, -0.0, 0.0, -0.0, 0.0, 0.0, -0.0, -0.0, 0.0, -2.3, 2.3, 0.0, -0.0, 0.0, -0.0, -0.0, 0.0, 0.0, -0.0, 2.37, -2.34, -0.0, 0.0, -0.01, 0.01, 0.0, 0.0, 0.0, 0.0, 0.0, 0.0, -0.0, 0.0, 0.02, -0.0, 0.01, 0.0, -0.0, 0.0, 0.0, -0.0, -0.01, 0.0, -0.0, -0.0, -0.01, -0.0, 0.01, -0.0, 0.0, 0.0, 0.0, 0.0, 0.0, 0.0, -0.0, 0.0, 0.03, -0.0, 0.02, -0.0, -0.0, 0.0, 0.0, -0.0, -0.0, 0.0, -0.0, -0.0, -0.03, -0.0, 0.01, 0.0], "structure": {"cell_A": [[5.513, 0.0, 0.0], [0.0, 7.74, 0.0], [0.0, 0.0, 44.8]], "symbols": "O O La O Cr Cr O La O O O O La O Cr Cr O La O O O O La O Cr Cr O La O O O O La O Cr Cr O La O O O O La O Cr Cr O La O O O O La O Cr Cr O La O O O O La O Cr Cr O La O O Ni Al Ni Al Ni Al Ni Al Ni Al Ni Al Ni Al Ni Al Ni Al Ni Al Ni Al Ni Al Ni Al Ni Al Ni Al Ni Al Ni Al Ni Al Ni Al Ni Al Ni Al Ni Al Ni Al Ni Al", "substrate_atoms": 70, "positions_from_the_learned_potential_A": [[3.78, 0.08, 6.81], [3.78, 3.79, 6.81], [2.92, 5.81, 7.67], [0.41, 1.94, 7.65], [5.37, 3.8, 7.85], [5.37, 0.08, 7.85], [5.37, 5.8, 7.83], [2.81, 1.94, 7.87], [1.53, 7.53, 8.92], [1.53, 4.08, 8.93], [4.35, 0.26, 9.44], [4.34, 3.6, 9.44], [0.09, 5.8, 10.38], [2.4, 1.93, 10.53], [2.76, 3.86, 10.53], [2.76, 0.01, 10.53], [3.11, 5.8, 10.51], [0.0, 1.93, 10.72], [1.26, 7.45, 11.79], [1.26, 4.16, 11.79], [4.0, 0.29, 12.07], [4.0, 3.58, 12.07], [2.73, 5.8, 13.2], [0.38, 1.94, 13.26], [0.0, 3.87, 13.31], [0.0, 0.0, 13.31], [5.13, 5.8, 13.35], [2.78, 1.94, 13.42], [1.51, 7.45, 14.54], [1.51, 4.16, 14.54], [4.27, 0.29, 14.81], [4.27, 3.58, 14.81], [0.03, 5.8, 15.93], [2.37, 1.94, 16.0], [2.76, 3.87, 16.04], [2.76, 0.0, 16.04], [3.14, 5.8, 16.08], [5.49, 1.94, 16.15], [1.25, 7.45, 17.28], [1.25, 4.16, 17.28], [4.0, 0.29, 17.54], [4.0, 3.58, 17.54], [2.73, 5.8, 18.67], [0.38, 1.94, 18.73], [0.0, 3.87, 18.78], [0.0, 0.0, 18.78], [5.13, 5.8, 18.82], [2.78, 1.94, 18.89], [1.53, 7.48, 20.0], [1.53, 4.13, 20.0], [4.28, 0.25, 20.34], [4.29, 3.62, 20.34], [0.02, 5.8, 21.35], [2.43, 1.93, 21.5], [2.75, 3.87, 21.54], [2.75, 0.0, 21.54], [3.1, 5.8, 21.62], [5.48, 1.94, 21.65], [1.17, 7.49, 22.66], [1.17, 4.11, 22.65], [3.88, 0.25, 23.23], [3.88, 3.62, 23.23], [2.73, 5.81, 24.17], [0.24, 1.94, 24.15], [0.04, 3.92, 24.17], [0.04, 7.69, 24.17], [5.11, 5.8, 24.2], [2.65, 1.93, 24.54], [1.56, 7.6, 25.32], [1.56, 4.01, 25.31], [2.87, 0.0, 37.79], [4.25, 1.94, 37.99], [2.87, 1.93, 35.79], [4.25, 7.74, 35.83], [2.87, 7.74, 33.77], [4.25, 1.93, 33.77], [2.88, 1.93, 31.71], [4.25, 7.74, 31.71], [2.86, 0.0, 29.66], [4.25, 1.93, 29.67], [2.84, 1.93, 27.7], [4.24, 0.01, 27.55], [2.87, 3.87, 37.79], [4.25, 5.81, 37.99], [2.87, 5.8, 35.79], [4.25, 3.87, 35.83], [2.87, 3.87, 33.77], [4.25, 5.8, 33.77], [2.87, 5.8, 31.73], [4.25, 3.86, 31.71], [2.86, 3.86, 29.66], [4.25, 5.8, 29.71], [2.88, 5.8, 27.77], [4.24, 3.86, 27.55], [0.12, 0.0, 37.79], [1.5, 1.94, 37.99], [0.12, 1.93, 35.79], [1.49, 7.74, 35.83], [0.12, 7.74, 33.77], [1.5, 1.93, 33.77], [0.12, 1.93, 31.71], [1.49, 7.74, 31.72], [0.13, 7.74, 29.66], [1.5, 1.93, 29.67], [0.16, 1.93, 27.72], [1.5, 7.7, 27.12], [0.12, 3.87, 37.79], [1.5, 5.81, 37.99], [0.12, 5.8, 35.79], [1.49, 3.87, 35.83], [0.12, 3.87, 33.77], [1.5, 5.8, 33.77], [0.12, 5.8, 31.72], [1.49, 3.86, 31.72], [0.13, 3.86, 29.66], [1.5, 5.8, 29.69], [0.11, 5.8, 27.78], [1.5, 3.91, 27.12]], "relaxed_positions_A": [[3.78, 0.08, 6.81], [3.78, 3.79, 6.81], [2.92, 5.81, 7.67], [0.41, 1.94, 7.65], [5.37, 3.8, 7.85], [5.37, 0.08, 7.85], [5.37, 5.8, 7.83], [2.81, 1.94, 7.87], [1.53, 7.53, 8.92], [1.53, 4.08, 8.93], [4.35, 0.26, 9.44], [4.34, 3.6, 9.44], [0.09, 5.8, 10.38], [2.4, 1.93, 10.53], [2.76, 3.86, 10.53], [2.76, 0.01, 10.53], [3.11, 5.8, 10.51], [0.0, 1.93, 10.72], [1.26, 7.45, 11.79], [1.26, 4.16, 11.79], [4.0, 0.29, 12.07], [4.0, 3.58, 12.07], [2.73, 5.8, 13.2], [0.38, 1.94, 13.26], [0.0, 3.87, 13.31], [0.0, 0.0, 13.31], [5.13, 5.8, 13.35], [2.78, 1.94, 13.42], [1.51, 7.45, 14.54], [1.51, 4.16, 14.54], [4.27, 0.29, 14.81], [4.27, 3.58, 14.81], [0.03, 5.8, 15.93], [2.37, 1.94, 16.0], [2.76, 3.87, 16.04], [2.76, 0.0, 16.04], [3.14, 5.8, 16.08], [5.49, 1.94, 16.15], [1.25, 7.45, 17.28], [1.25, 4.16, 17.28], [4.0, 0.29, 17.54], [4.0, 3.58, 17.54], [2.73, 5.8, 18.67], [0.38, 1.94, 18.73], [0.0, 3.87, 18.78], [0.0, 0.0, 18.78], [5.13, 5.8, 18.82], [2.78, 1.94, 18.89], [1.54, 7.48, 19.98], [1.54, 4.13, 19.98], [4.28, 0.25, 20.3], [4.28, 3.62, 20.3], [-0.01, 5.8, 21.38], [2.4, 1.93, 21.46], [2.74, 3.86, 21.51], [2.74, 0.01, 21.51], [3.07, 5.81, 21.56], [5.46, 1.94, 21.64], [1.15, 7.52, 22.64], [1.15, 4.09, 22.64], [3.91, 0.25, 23.11], [3.91, 3.62, 23.1], [2.77, 5.8, 24.07], [0.26, 1.93, 24.12], [0.04, 3.9, 24.21], [0.04, 7.71, 24.2], [5.18, 5.81, 24.11], [2.66, 1.94, 24.37], [1.68, 7.59, 25.24], [1.68, 4.02, 25.25], [2.94, -0.0, 37.71], [4.32, 1.94, 37.91], [2.94, 1.93, 35.71], [4.32, 7.74, 35.75], [2.94, 7.74, 33.69], [4.32, 1.93, 33.68], [2.95, 1.93, 31.58], [4.33, 7.74, 31.6], [2.94, 0.0, 29.54], [4.33, 1.93, 29.54], [2.92, 1.93, 27.62], [4.33, 0.01, 27.37], [2.94, 3.87, 37.71], [4.32, 5.81, 37.91], [2.94, 5.8, 35.71], [4.32, 3.87, 35.75], [2.94, 3.87, 33.69], [4.32, 5.8, 33.68], [2.94, 5.8, 31.6], [4.33, 3.87, 31.6], [2.94, 3.86, 29.53], [4.33, 5.8, 29.6], [2.97, 5.8, 27.69], [4.33, 3.86, 27.36], [0.19, -0.0, 37.71], [1.57, 1.94, 37.91], [0.19, 1.93, 35.71], [1.56, 7.74, 35.75], [0.19, 7.74, 33.69], [1.56, 1.93, 33.68], [0.19, 1.93, 31.59], [1.57, 7.74, 31.61], [0.2, 7.74, 29.53], [1.56, 1.93, 29.55], [0.23, 1.93, 27.59], [1.58, 7.7, 27.03], [0.19, 3.87, 37.71], [1.57, 5.81, 37.91], [0.19, 5.8, 35.71], [1.56, 3.87, 35.75], [0.19, 3.87, 33.69], [1.56, 5.8, 33.68], [0.19, 5.8, 31.61], [1.57, 3.86, 31.61], [0.2, 3.87, 29.52], [1.57, 5.8, 29.56], [0.17, 5.8, 27.67], [1.58, 3.91, 27.03]], "largest_force_eV_per_A": 0.077}, "notes_on_the_results": {"warnings": ["LaCrO₃'s bare levels, and so the dipole, are those of its partly filled plane, and may be far from a real surface's. So may the line-up, where the crystals hardly bond."]}, "run_times": ["structure search with the learned potential PET-MAD and D3 (118 atoms): 275 s on 16 vCPUs (AMD EPYC).", "r²SCAN+rVV10 potentials and edges of a bulk crystal in our DFT code (20 atoms): 41 s on 16 vCPUs (Intel Xeon).", "HSE06 band edges of a bulk crystal in our DFT code (20 atoms): 23 s on 16 vCPUs (AMD EPYC).", "r²SCAN+rVV10 relaxation of a slab in our DFT code, 5 runs (48 to 118 atoms): 58 to 3,128 s each on 16 vCPUs (AMD EPYC, Intel Xeon).", "r²SCAN+rVV10 single point of a slab in our DFT code (118 atoms): 10,360 s on 16 vCPUs (Intel Xeon).", "r²SCAN+rVV10 single point of a slab in our DFT code, 4 runs (48 to 118 atoms): 33 to 602 s each on 16 vCPUs (AMD EPYC, Intel Xeon)."]}